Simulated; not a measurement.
{"material": "I4/mmm Ba₂ZrO₄(001) on P6₃/mmc YSF(10-10)", "family": "junctions of semiconductors and insulators", "design": {"substrate": "YSF", "film": "Ba2ZrO4", "fit": 1}, "method": "One abrupt interface between two stoichiometric slabs in vacuum, at 0 K, with the film strained to the substrate. Indices are on the axes of each space group's standard setting. Each crystal was relaxed beforehand in r²SCAN+rVV10 in VASP. The learned potential PET-MAD ranked its faces and endings, and with D3 chose the arrangement, and but for magnetic metals and some other magnets set the film's thinning and inner displacements and each slab's far face, which DFT holds as they are. r²SCAN+rVV10 in our DFT code (PAW, 480 eV, dipole correction) relaxed up to 6 Å on each side of the interface, and the same atoms of each slab alone, for up to three pairs of endings. The values are those of the pair with the highest work of separation less the cost of its two cuts, which is the potential's less what the bare slabs gain in DFT. Band edges are those of the unstrained bulk crystals in HSE06, plus any spin–orbit shift from r²SCAN in VASP, lined up by the atoms' potentials in each slab's middle, and followed to the interface along any field there.", "check_against_measurements": {"summary": "The valence offsets were compared with published measurements on 103 pairs, whatever face was measured, and the conduction offsets on 40, many of them derived from measured gaps. They were 0.91 and 0.93 eV off (root mean square). Half of the valence offsets were within 0.38 eV, but 19 missed by over 1 eV, and the worst by 3.9 eV. Sorted afterwards, those with a face that is said to be made neutral by a partly filled plane, or with a warning of a field, did no better than predicting no change, and those with a gap of over 6 eV were about 1.2 eV off. The work and the dipole are unchecked. About a fifth of the library was added after this comparison: most of its magnets, ordered alloys and semimetals, every crystal of over 24 atoms, and those with Pr, Nd or a noble gas.", "properties": {"valence offset": {"bar": "missed, with a mean error in a change of 0.92 eV, against a bar of 0.35 and 1.76 for predicting no change", "least_change_taken_as_resolved": "0.95 eV"}, "conduction offset": {"bar": "missed, with a mean error in a change of 0.70 eV, against a bar of 0.35 and 1.42 for predicting no change", "least_change_taken_as_resolved": "0.95 eV"}}}, "known_limit": "Our DFT code often warns that a k-mesh, which is shifted off Γ, lacks the crystal's symmetry. For 107 bulk crystals with that warning, the HSE06 gaps were within 0.1 eV of VASP's. Its effect on the slabs is untested.", "warnings": ["Nothing tests how far the two crystals would react in time, or whether this interface could be grown. Other faces, endings or oxygen contents can give very different values."], "substrate": {"formula": "YSF", "space_group": "P6_3/mmc", "lattice_lengths_A": [4.027, 4.027, 16.708], "face": "(10-10)", "cells_in_the_ending": 1, "outer_planes_before_relaxing": "F, YS₂ at 1.2 Å, Y₂F₂ at 2.3 Å", "on_the_relaxed_bare_face": "each element's outermost atom lies at a depth of 0.0 Å for F, 0.6 Å for S and 0.9 Å for Y", "hse06_gap_eV": 3.53, "r2scan_rvv10_gap_without_spin_orbit_coupling_eV": 2.94, "spin_orbit_coupling_included": true, "bare_ionisation_energy_eV": 6.97, "bare_electron_affinity_eV": 3.44}, "film": {"formula": "Ba2ZrO4", "space_group": "I4/mmm", "lattice_lengths_A": [4.182, 4.182, 13.431], "face": "(001)", "cells_in_the_ending": 1, "outer_planes_before_relaxing": "BaO, ZrO₂ at 2.1 Å", "on_the_relaxed_bare_face": "each element's outermost atom lies at a depth of 0.0 Å for O, 0.1 Å for Ba and 2.1 Å for Zr", "note": "The lattice lengths are the unstrained crystal's, and the bare levels the strained film's.", "hse06_gap_eV": 4.61, "r2scan_rvv10_gap_without_spin_orbit_coupling_eV": 3.61, "spin_orbit_coupling_included": true, "bare_ionisation_energy_eV": 4.6, "bare_electron_affinity_eV": -0.01}, "fit": "4 cells of Ba₂ZrO₄(001) on 1 of YSF(10-10), with [010] along [1-210], in 67.3 Å² and 156 atoms; the film is strained by −0.1% and −3.7% in the plane and +1.5% along its normal", "values": {"valence_offset_eV": 0.47, "conduction_offset_eV": 1.55, "work_of_separation_J_per_m2": 0.66, "shortest_distance_across_A": 2.12, "interface_dipole_eV": -1.9, "alignment": "staggered (type II), with the lower conduction edge in YSF and the higher valence edge in Ba₂ZrO₄"}, "standard_errors": {}, "definitions": {"valence_offset_eV": "The film's valence edge less the substrate's.", "conduction_offset_eV": "The film's conduction edge less the substrate's.", "work_of_separation_J_per_m2": "The energy to part the interface into two relaxed slabs, with the film still strained.", "shortest_distance_across_A": "The shortest distance between an atom of the substrate and one of the film.", "interface_dipole_eV": "How far joining raises the film's levels against the substrate's, from where a common vacuum level puts them."}, "search": ["the learned potential PET-MAD, with D3's dispersion, relaxed 32 placings, and has a work of separation of 0.72 J/m² for this one", "YSF ends, before relaxing and in one cell of its face, in F, YS₂ at 1.2 Å, Y₂F₂ at 2.3 Å", "Ba₂ZrO₄ ends, before relaxing and in one cell of its face, in BaO, ZrO₂ at 2.1 Å"], "other_endings": [], "bonding": "shortest distance across 2.12 Å (O–Y, the film's atom first); contacts within 1.17 times their covalent radii and 0.7 Å of both atoms' shortest: O–Y 1.5 per nm² at 2.12 Å, Ba–F 1.5 per nm² at 2.77 Å, Ba–S 5.9 per nm² at 3.28–3.45 Å", "structure": {"cell_A": [[4.027, 0.0, 0.0], [0.0, 16.708, 0.0], [0.0, 0.0, 56.0]], "symbols": "F Y S S Y Y F F Y S S F Y S S F Y Y F F Y S S F Y S S F Y Y F F Y S S F Y S S F Y Y F F Y S S F Y S S F Y Y F F Y S S F Y S S F Y Y F F Y S S F O Ba Zr O O Ba O O Ba Zr O O Ba O O Ba Zr O O Ba O O Ba Zr O O Ba O O Ba Zr O O Ba O O Ba Zr O O Ba O O Ba Zr O O Ba O O Ba Zr O O Ba O O Ba Zr O O Ba O O Ba Zr O O Ba O O Ba Zr O O Ba O O Ba Zr O O Ba O", "substrate_atoms": 72, "positions_from_the_learned_potential_A": [[2.01, 4.37, 7.4], [4.02, 4.14, 8.31], [0.0, 1.47, 7.96], [0.0, 6.97, 8.27], [2.01, 0.69, 9.48], [2.02, 8.2, 9.46], [2.01, 12.56, 9.51], [2.02, 3.25, 9.66], [4.03, 12.71, 10.65], [0.0, 15.52, 10.39], [0.0, 9.87, 10.49], [0.0, 4.55, 10.48], [2.01, 4.19, 11.77], [2.01, 1.5, 12.04], [2.01, 6.93, 11.81], [2.02, 13.08, 11.86], [0.0, 16.64, 12.89], [0.0, 8.44, 12.88], [0.0, 12.2, 12.86], [4.03, 4.12, 12.84], [2.01, 12.53, 14.08], [2.01, 15.27, 14.08], [2.01, 9.8, 14.08], [2.01, 4.18, 14.08], [0.0, 4.18, 15.24], [0.0, 1.44, 15.24], [0.0, 6.91, 15.24], [0.0, 12.53, 15.24], [2.01, 0.0, 16.4], [2.01, 8.35, 16.4], [2.01, 12.53, 16.4], [2.01, 4.18, 16.4], [4.03, 12.53, 17.56], [4.03, 15.27, 17.56], [4.03, 9.8, 17.56], [4.03, 4.18, 17.56], [2.01, 4.18, 18.73], [2.01, 1.44, 18.73], [2.01, 6.91, 18.73], [2.01, 12.53, 18.73], [0.0, 0.0, 19.89], [0.0, 8.35, 19.89], [0.0, 12.53, 19.89], [0.0, 4.18, 19.89], [2.01, 12.53, 21.05], [2.01, 15.27, 21.05], [2.01, 9.8, 21.05], [2.01, 4.18, 21.05], [0.0, 4.18, 22.21], [0.0, 1.44, 22.21], [0.0, 6.91, 22.21], [0.0, 12.53, 22.21], [2.02, 0.06, 23.33], [2.01, 8.29, 23.35], [2.02, 12.55, 23.5], [2.01, 4.43, 23.44], [0.01, 12.53, 24.59], [0.0, 15.19, 24.16], [4.02, 9.77, 24.47], [4.03, 3.66, 24.5], [2.01, 3.96, 25.65], [2.02, 1.15, 25.86], [1.99, 6.77, 25.74], [2.05, 12.16, 25.89], [0.02, 16.0, 26.66], [3.99, 8.42, 26.72], [0.07, 13.63, 26.65], [4.02, 4.07, 26.89], [1.94, 12.57, 28.19], [2.04, 15.32, 28.28], [1.97, 9.52, 28.05], [3.96, 11.82, 28.45], [1.96, 8.34, 48.6], [3.98, 6.25, 48.51], [1.96, 8.34, 46.51], [3.98, 8.32, 46.49], [1.96, 6.25, 46.52], [3.98, 6.25, 44.46], [1.96, 8.34, 44.34], [3.98, 6.25, 41.83], [1.97, 8.34, 41.71], [3.98, 6.25, 39.69], [1.97, 6.25, 39.69], [3.98, 8.34, 39.69], [1.97, 8.34, 37.66], [3.98, 6.25, 37.55], [1.96, 8.48, 35.07], [3.98, 6.25, 34.94], [1.96, 8.31, 32.86], [3.98, 8.35, 32.99], [1.96, 6.23, 33.06], [3.98, 6.17, 30.86], [1.96, 8.02, 30.87], [1.96, 4.16, 48.6], [3.98, 2.07, 48.51], [1.96, 4.16, 46.51], [3.98, 4.15, 46.49], [1.96, 2.07, 46.52], [3.98, 2.07, 44.46], [1.96, 4.17, 44.34], [3.98, 2.07, 41.83], [1.97, 4.16, 41.71], [3.98, 2.07, 39.69], [1.97, 2.07, 39.69], [3.98, 4.16, 39.69], [1.97, 4.16, 37.66], [3.98, 2.07, 37.55], [1.96, 4.17, 35.12], [3.98, 2.07, 34.95], [1.96, 4.15, 32.95], [3.98, 4.15, 32.94], [1.97, 2.08, 33.1], [3.97, 2.13, 30.8], [1.96, 4.14, 30.87], [1.96, 16.69, 48.6], [3.98, 14.6, 48.51], [1.96, 16.69, 46.51], [3.98, 16.68, 46.49], [1.96, 14.6, 46.52], [3.98, 14.6, 44.46], [1.96, 16.7, 44.34], [3.98, 14.6, 41.83], [1.97, 16.69, 41.71], [3.98, 14.6, 39.69], [1.97, 14.6, 39.69], [3.98, 16.69, 39.69], [1.97, 16.69, 37.66], [3.98, 14.6, 37.55], [1.96, 16.56, 35.09], [3.98, 14.62, 34.85], [1.96, 0.02, 32.89], [3.97, 16.62, 32.98], [1.97, 14.6, 32.7], [3.99, 14.74, 30.79], [1.95, 0.32, 30.9], [1.96, 12.52, 48.6], [3.98, 10.43, 48.51], [1.96, 12.52, 46.51], [3.98, 12.5, 46.49], [1.96, 10.43, 46.52], [3.98, 10.43, 44.46], [1.96, 12.52, 44.34], [3.98, 10.42, 41.83], [1.97, 12.51, 41.71], [3.98, 10.43, 39.69], [1.97, 10.43, 39.69], [3.98, 12.51, 39.69], [1.97, 12.51, 37.66], [3.98, 10.43, 37.55], [1.96, 12.5, 34.81], [3.98, 10.39, 34.84], [1.96, 12.5, 32.72], [3.98, 12.51, 32.51], [1.96, 10.42, 32.64], [3.98, 10.26, 30.66], [1.95, 12.57, 30.37]], "relaxed_positions_A": [[2.01, 4.37, 7.4], [4.02, 4.14, 8.31], [0.0, 1.47, 7.96], [0.0, 6.97, 8.27], [2.01, 0.69, 9.48], [2.02, 8.2, 9.46], [2.01, 12.56, 9.51], [2.02, 3.25, 9.66], [4.03, 12.71, 10.65], [0.0, 15.52, 10.39], [0.0, 9.87, 10.49], [0.0, 4.55, 10.48], [2.01, 4.19, 11.77], [2.01, 1.5, 12.04], [2.01, 6.93, 11.81], [2.02, 13.08, 11.86], [0.0, 16.64, 12.89], [0.0, 8.44, 12.88], [0.0, 12.2, 12.86], [4.03, 4.12, 12.84], [2.01, 12.53, 14.08], [2.01, 15.27, 14.08], [2.01, 9.8, 14.08], [2.01, 4.18, 14.08], [0.0, 4.18, 15.24], [0.0, 1.44, 15.24], [0.0, 6.91, 15.24], [0.0, 12.53, 15.24], [2.01, 0.0, 16.4], [2.01, 8.35, 16.4], [2.01, 12.53, 16.4], [2.01, 4.18, 16.4], [4.03, 12.53, 17.56], [4.03, 15.27, 17.56], [4.03, 9.8, 17.56], [4.03, 4.18, 17.56], [2.01, 4.18, 18.73], [2.01, 1.44, 18.73], [2.01, 6.91, 18.73], [2.01, 12.53, 18.73], [0.0, 0.0, 19.89], [0.0, 8.35, 19.89], [0.0, 12.53, 19.89], [0.0, 4.18, 19.89], [2.01, 12.53, 21.05], [2.01, 15.27, 21.05], [2.01, 9.8, 21.05], [2.01, 4.18, 21.05], [0.0, 4.18, 22.21], [0.0, 1.44, 22.21], [0.0, 6.91, 22.21], [0.0, 12.53, 22.21], [2.01, 0.06, 23.35], [2.01, 8.28, 23.38], [2.02, 12.54, 23.47], [2.01, 4.42, 23.42], [0.01, 12.52, 24.6], [-0.0, 15.18, 24.13], [4.02, 9.77, 24.46], [4.03, 3.67, 24.46], [2.01, 3.96, 25.64], [2.02, 1.16, 25.86], [1.99, 6.77, 25.73], [2.05, 12.17, 25.86], [0.02, 15.96, 26.66], [4.0, 8.44, 26.74], [0.07, 13.63, 26.61], [4.02, 4.08, 26.83], [1.95, 12.55, 28.22], [2.04, 15.31, 28.26], [1.98, 9.53, 28.02], [3.97, 11.81, 28.41], [1.96, 8.34, 48.64], [3.98, 6.25, 48.55], [1.96, 8.34, 46.55], [3.97, 8.33, 46.54], [1.96, 6.25, 46.56], [3.97, 6.25, 44.51], [1.96, 8.35, 44.39], [3.98, 6.25, 41.87], [1.96, 8.34, 41.76], [3.98, 6.25, 39.73], [1.96, 6.25, 39.73], [3.98, 8.34, 39.73], [1.96, 8.34, 37.71], [3.98, 6.25, 37.59], [1.96, 8.48, 35.09], [3.98, 6.26, 34.98], [1.96, 8.32, 32.89], [3.98, 8.37, 32.99], [1.96, 6.24, 33.07], [3.97, 6.18, 30.91], [1.96, 8.06, 30.89], [1.96, 4.17, 48.64], [3.98, 2.08, 48.55], [1.96, 4.17, 46.55], [3.97, 4.15, 46.54], [1.96, 2.08, 46.56], [3.97, 2.08, 44.51], [1.96, 4.17, 44.39], [3.98, 2.08, 41.87], [1.96, 4.16, 41.76], [3.98, 2.08, 39.73], [1.96, 2.08, 39.73], [3.98, 4.16, 39.73], [1.96, 4.16, 37.71], [3.98, 2.08, 37.59], [1.96, 4.18, 35.14], [3.98, 2.08, 34.99], [1.96, 4.16, 32.98], [3.97, 4.16, 32.96], [1.96, 2.08, 33.11], [3.97, 2.14, 30.87], [1.96, 4.15, 30.9], [1.96, 16.7, 48.64], [3.98, 14.61, 48.55], [1.96, 16.7, 46.55], [3.97, 16.68, 46.54], [1.96, 14.61, 46.56], [3.97, 14.61, 44.51], [1.96, 16.7, 44.39], [3.98, 14.61, 41.87], [1.96, 16.69, 41.76], [3.98, 14.61, 39.73], [1.96, 14.61, 39.73], [3.98, 16.7, 39.73], [1.96, 16.7, 37.71], [3.98, 14.61, 37.59], [1.96, 16.56, 35.11], [3.98, 14.63, 34.91], [1.96, 0.03, 32.93], [3.97, 16.62, 33.0], [1.97, 14.59, 32.73], [3.99, 14.77, 30.84], [1.95, 0.28, 30.92], [1.96, 12.52, 48.64], [3.98, 10.43, 48.55], [1.96, 12.52, 46.55], [3.97, 12.5, 46.54], [1.96, 10.43, 46.56], [3.97, 10.43, 44.51], [1.96, 12.53, 44.39], [3.98, 10.43, 41.87], [1.96, 12.52, 41.76], [3.98, 10.43, 39.73], [1.96, 10.43, 39.73], [3.98, 12.52, 39.73], [1.96, 12.52, 37.71], [3.98, 10.43, 37.59], [1.96, 12.5, 34.85], [3.98, 10.38, 34.9], [1.96, 12.51, 32.79], [3.98, 12.51, 32.52], [1.96, 10.44, 32.67], [3.98, 10.27, 30.72], [1.95, 12.57, 30.34]], "largest_force_eV_per_A": 0.031}, "notes_on_the_results": {"warnings": ["In the slab of Ba₂ZrO₄, the elements' potentials have shifted from the bulk's by amounts that differ by 0.30 eV, and their mean places its edges."]}, "run_times": ["structure search with the learned potential PET-MAD and D3 (156 atoms): 315 s on 16 vCPUs (AMD EPYC).", "r²SCAN+rVV10 potentials and edges of a bulk crystal in our DFT code, 2 runs (7 to 12 atoms): 7 to 8 s each on 16 vCPUs (AMD EPYC).", "HSE06 band edges of a bulk crystal in our DFT code, 2 runs (7 to 12 atoms): 9 s each on 16 vCPUs (AMD EPYC).", "r²SCAN+rVV10 relaxation of a slab in our DFT code, 3 runs (72 to 156 atoms): 48 to 895 s each on 16 vCPUs (AMD EPYC, Intel Xeon).", "r²SCAN+rVV10 single point of a slab in our DFT code, 3 runs (72 to 156 atoms): 36 to 233 s each on 16 vCPUs (AMD EPYC, Intel Xeon)."]}